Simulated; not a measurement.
{"reaction": "Ga(CH3)I2 + HI → GaI3 + CH4", "what": "Protolysis in the gas: the I of HI takes the place of CH3 on Ga, and that leaves with its H.", "about": "One reaction of two uncharged molecules in the gas. The first is a precursor for atomic layer or chemical vapour deposition, a fragment of one or the product of its earlier exchanges, and the other a co-reactant, etchant, by-product or radical that it may meet. Such reactions run where doses overlap, and are only analogues of those on a surface. The reaction was listed by rule, so the same pair may react faster in another way, and its molecules may never have been made. Each is taken as a monomer, though some, such as BH3 and many of Al's, dimerise. Formulas show which atoms are joined, and no multiple bonds.", "method": {"program": "PySCF 2.15.1, in Gaussian basis sets with density fitting. Elements beyond Kr have scalar-relativistic core potentials, and lighter ones no relativity.", "search": "The learned potential OrbMol-v2 searched each molecule's shapes, conformers and spins. It sought the path from random guesses with the bonds half made, and by drawing the free molecules together, and followed each saddle down on both sides. Isomers of one complex are taken to interconvert freely.", "structures": "The lowest few forms of each molecule and the lowest path's saddles were relaxed in ωB97X-D3(BJ), in def2-TZVP with def2-SVP on C and H. So were that path's intermediates, and the reactants' complex and the deepest one where the potential binds them by over 34 kJ/mol, in one whole spin. That functional also gave the harmonic vibrations (by finite differences), the dipoles, the Mayer bond orders and the Hirshfeld charges, whose free atoms are spherical, spin-restricted Hartree–Fock ones.", "energies": "Single points on those structures in def2-TZVPD, with no counterpoise correction. ωB97M-V is the main method, and each molecule has the spin that is lowest in it. Open shells are unrestricted, and so is a singlet saddle, pair's complex or molecule with a partly filled d shell, where ωB97X-D3(BJ) finds that lower. Those states were tested for stability only in that functional, from which the others start. The d⁰ molecules of Cr, Ru and Os were tested too, unless a doubt says otherwise, but are taken as open shells only where all four functionals prefer that by 8 kJ/mol or more, since exact exchange favours it. Other singlet molecules are restricted and untested. r²SCAN has no exact exchange, and usually puts barriers too low. Spin–orbit coupling is left out, but for the levels of free O, OH and halogen atoms, which are from separate first-order PBE0 runs in our DFT code.", "CCSD(T)": "On restricted Hartree–Fock orbitals with a frozen core, in def2-TZVPP, plus MP2's change on going to def2-QZVPP. It isn't extrapolated to a complete basis. Transition metals' outer s and p shells, and the d shells of Ga to Br and In to I, are correlated in these valence bases with no counterpoise correction, which overbinds their saddles and complexes (by up to 26 kJ/mol, or 39%, in a few tests in MP2).", "thermal_terms": "Ideal gases at 1 bar, of rigid rotors with unscaled harmonic vibrations, each in one conformer. The entropy of modes under about 100 cm⁻¹ is damped by Grimme's formula. All the methods share these terms.", "rates": "Transition-state theory from the free reactants over each saddle, with Eckart's tunnelling. That is in series with their meeting, as hard spheres 5 Å across, and with the products' parting, by detailed balance with such a meeting (or for a single product, with its falling apart at kT/h). They're forward rates, in the limit of high pressure, with any complex in a steady state. An error of 10 kJ/mol changes one eightfold at 300 °C. The shared entropies' error can be tenfold too, and isn't in the spread."}, "known_errors": ["Against measurements on small molecules, ωB97M-V missed three of our five marks. Its reaction enthalpies are off by 7 kJ/mol on average (8%) in 27 cases with no transition metal, which passed, and by 20 (24%) in 14 with one, which missed. Its 16 rates of abstraction are off threefold on average, which passed. Its 12 other rates are off twentyfold, and their changes between like cases by 106%, which missed. The worst are its only two of transition metals: Ti(NMe2)4 with NH3 is ten million times too slow, for no known reason, and Fe(CO)4 with H2, which changes spin, 20,000 times too fast. Its 20 activation energies are off by 7 kJ/mol (42%), which missed. In that order CCSD(T), which lacks that Ti case, is off by 6%, 16%, elevenfold, eightfold and 21%. Four more cases have no calculated rate. Nearly all the rates are of silanes and germanes, and none is of Mo, W, Ru, Rh or Ir, nor of an exchange between centres, a silylation, an addition to an oxo or a transfer of O.", "In 47 random cases with a rate, most of them small, a separate search from other random starts gave one over ten times higher in 1 (2%), by 300,000 times, and over ten times lower in 2.", "DFT refines only the potential's lowest saddle for a stage, unless that fails. "], "molecules": {"Ga(CH3)I2": {"spin": "singlet", "reacting_bonds": ["Ga–C 1.95 Å, order 1.09"], "charges_e": ["Ga +0.40"], "dipole_D": 2.18, "symmetry_number": 2}, "HI": {"spin": "singlet", "reacting_bonds": ["H–I 1.61 Å, order 0.99"], "dipole_D": 0.51, "symmetry_number": 1}, "GaI3": {"spin": "singlet", "reacting_bonds": ["Ga–I 2.44 Å, order 1.18"], "charges_e": ["Ga +0.32"], "dipole_D": 0.01, "symmetry_number": 6}, "CH4": {"spin": "singlet", "reacting_bonds": ["H–C 1.10 Å, order 1.00"], "dipole_D": 0.0, "symmetry_number": 12}}, "reaction_enthalpy_at_298_K_kJ_mol": {"ωB97M-V": -117.7, "PW6B95-D3(BJ)": -127.6, "PBE0-D3(BJ)": -123.4, "r²SCAN-D4": -123.4, "CCSD(T)": -119.7, "range": "9.9 kJ/mol, 8% of their mean size", "signs": "agree"}, "of_which_zero_point_kJ_mol": 10.8, "reaction_entropy_at_298_K_J_mol_K": -30.8, "ωB97M-V_reaction_free_energy_at_1_bar_kJ_mol": {"100 °C": -106.2, "200 °C": -102.8, "300 °C": -99.3, "400 °C": -95.6}, "paths": [{"whole_spin": "singlet", "tries": 192, "path": "The lowest found. A lower one may exist.", "stages": [{"saddle_between": "the reactants' complex and the products' complex, by descents in DFT", "imaginary_mode_cm-1": "1102i", "enthalpy_over_the_free_reactants_at_298_K_kJ_mol": {"ωB97M-V": 57.8, "PW6B95-D3(BJ)": 47.9, "PBE0-D3(BJ)": 35.3, "r²SCAN-D4": 33.2, "CCSD(T)": 50.2, "range": "24.6 kJ/mol, 55% of their mean size", "signs": "agree"}, "of_which_zero_point_kJ_mol": -0.7, "entropy_at_298_K_J_mol_K": -153.6, "parting": ["Ga–C 2.07 Å, order 0.79", "H–I 1.82 Å, order 0.58"], "forming": ["Ga–I 2.75 Å, order 0.50", "H–C 1.58 Å, order 0.24"], "other_bonds_between_the_two": ["Ga–H 1.89 Å, order 0.13"], "charge_on_the_first_reactants_atoms_e": -0.04, "structure_Å": "Ga 0.00 0.00 0.00; C -1.19 1.39 0.97; H -1.92 1.03 1.70; H -0.33 1.79 1.54; H -1.59 2.23 0.38; I 1.52 1.01 -1.65; I 0.69 -1.84 1.47; I -2.25 -0.83 -1.36; H -1.84 0.43 -0.10"}]}], "rates": {"°C": [100, 200, 300, 400], "log10_rate_constant_cm3_per_molecule_and_s": {"ωB97M-V": [-22.2, -20.5, -19.4, -18.5], "PW6B95-D3(BJ)": [-20.8, -19.4, -18.5, -17.8], "PBE0-D3(BJ)": [-19.1, -18.0, -17.3, -16.8], "r²SCAN-D4": [-18.8, -17.8, -17.1, -16.6], "CCSD(T)": [-21.1, -19.7, -18.7, -17.9], "range": [3.4, 2.7, 2.3, 1.9]}, "ωB97M-V_log10_chance_per_collision": [-12.6, -10.9, -9.8, -9.0], "ωB97M-V_limited_at_300_°C_by": "a saddle", "ωB97M-V_tunnelling_factor_at_the_highest_saddle": [2.4, 1.7, 1.4, 1.3]}, "run_times": ["search over shapes, conformers and spins, with the learned potential OrbMol-v2, 4 runs (2 to 7 atoms): 7 to 14 s each on 4 vCPUs (AMD EPYC, Intel Xeon).", "ωB97X-D3(BJ) relaxations and vibrations, and single points in four functionals, in PySCF, 2 runs (4 to 7 atoms): 123 to 214 s each on 8 vCPUs (AMD EPYC).", "ωB97X-D3(BJ) relaxations and vibrations, and single points in four functionals, in PySCF, 2 runs (2 to 5 atoms): 11 to 15 s each on 4 vCPUs (AMD EPYC).", "search for a reaction's path, with the learned potential OrbMol-v2, 2 runs (9 atoms): 91 to 394 s each on 16 vCPUs (AMD EPYC, Intel Xeon).", "ωB97X-D3(BJ) saddle search and vibrations, and single points in four functionals, in PySCF (9 atoms): 1,433 s on 8 vCPUs (Intel Xeon).", "CCSD(T) in a triple-zeta basis, and MP2 in that and a quadruple-zeta one, in PySCF (9 atoms): 3,715 s on 16 vCPUs (Intel Xeon).", "CCSD(T) in a triple-zeta basis, and MP2 in that and a quadruple-zeta one, in PySCF, 2 runs (4 to 7 atoms): 454 to 552 s each on 8 vCPUs (AMD EPYC).", "CCSD(T) in a triple-zeta basis, and MP2 in that and a quadruple-zeta one, in PySCF, 2 runs (2 to 5 atoms): 5 to 7 s each on 4 vCPUs (AMD EPYC)."]}